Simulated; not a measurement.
{"step": "CH2NH2* → CH2NH* + H*", "face": "CoSi(100)", "method": "r²SCAN+rVV10 single points in two plane-wave PAW programs, our DFT code and VASP 6.6.1 (at 600 eV, mostly on its GW or hard potentials, with real-space projectors and from a rough start in RPBE), on a saddle and the minima on its two sides, as rev-vdW-DF2 made them from a learned potential's path. They share the slab of 96 atoms, the k-mesh and the smearing. Both values are without spin, so that they can be compared. rev-vdW-DF2 found no moment at the saddle, though r²SCAN may have a lower, magnetic state. The minima needn't be the lowest states of the reactants and products, and a star marks what is adsorbed. This tests the programs, and says nothing of the functional's own error.", "bonded": {"before": "C to 1 Co; N to 1 Si", "top": "C to 1 Co; N to 1 Si; H to 1 Co", "after": "C to 1 Co; H to 1 Co; N to 1 Si; H to 2 Co"}, "top_above_the_minimum_before_it_eV": {"our DFT code": 1.018, "VASP": 1.016, "difference": "0.002 eV, 0.2% of their mean size"}, "top_above_the_minimum_after_it_eV": {"our DFT code": 0.754, "VASP": 0.751, "difference": "0.003 eV, 0.4% of their mean size"}, "run_times": ["r²SCAN+rVV10 single point on a slab in our DFT code, with a search for lower electronic states, 3 runs (102 atoms): 186 to 234 s each on 16 vCPUs (AMD EPYC)."]}